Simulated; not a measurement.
{"subject": "Diffusion of the Co vacancy along the coincidence interface of Si-terminated CoSi2(111) with two sheets of graphene", "series": ["Vacancies, alone or with a guest, diffusing along the coincidence interface of Si-terminated CoSi2(111) with two sheets of graphene, in which the moving element changes", "Diffusion of the Co vacancy along interfaces of CoSi2 (fluorite), in which the liner or cap changes"], "method": "Plane-wave PAW r²SCAN+rVV10, at a cutoff of 510 eV, with no spin–orbit coupling, zero-point energy, tunnelling or entropy. The periodic cell has 192 sites and one defect, 11.3 Å from its images. Its size is fixed, as are the atoms at its second interface, 13.9 Å away through the CoSi2 and 6.7 Å on the other side. The sheets were kept from sliding as a whole. The perfect crystal's cell has 96 sites, and meshes that are about as dense. A learned potential proposed the defect's forms and the hops between them, some of several atoms at once, from 4.5 Å into the CoSi2, where heights are negative, to 1.0 Å beyond the interface. An optimiser of ours then relaxed on r²SCAN+rVV10's forces the forms that might be lowest, and the forms and saddles of the lowest routes, aiming at 0.03 eV/Å, on 4 k-points and with a Gaussian smearing of 0.25 eV. Those runs had no spin. Hops in which atoms pass from site to site in a ring round the cell, or that take an antisite about half its width from the rest of the defect, were left out. Each relaxed hop was traced from end to end, in steps that move no atom by more than about 1 Å, so a short one may have no points but its ends and its top. No frequencies were calculated. Each energy is a single point on 27 k-points, with a search for lower electronic states, extrapolated from a smearing of 0.15 eV. There the program solves a few k-points and interpolates to the rest, and the search's trials take a coarser mesh. The other methods are such single points on r²SCAN+rVV10's deciding structures, on 27 k-points, scaled to their own volume of CoSi2: rev-vdW-DF2 (390 eV, lengths × 1.0081) and RPBE+D4 (390 eV, lengths × 0.994). Lengths, charges and moments are r²SCAN+rVV10's. A route is a chain of hops that carries the defect on without end, at least partly along the named direction, and its migration barrier is its highest point over that defect's lowest form. Either element could hop into the vacancy, making antisites near it (up to three in the search's starts), so the defect is any such group that lacks one Co atom, and it travels whole. Routes that need a second vacancy are left out. The clean interface has the crystal's composition, and a strongly bound defect may mean that a real one doesn't. Each migration barrier counts from the lowest state in its own cell, so where the interface binds the mover it can have a higher one than the crystal and still carry more.", "known_errors": "In random cases without a gap, a second search, twice as hard and on another potential, changed the easiest direction's value by 0.03 eV on average (2% of the mean value), and by over 0.1 eV in 4 of 32, and the other direction's by 0.02 eV on average (1% of the mean value), and by over 0.1 eV in 3 of 32. In tests, mostly of metals' grain boundaries, a new search in a cell of about twice the area changed the easiest direction's value by 0.15 eV on average (8% of the mean value), and by over 0.1 eV in 7 of 12, and the other direction's by 0.13 eV on average (6% of the mean value), and by over 0.1 eV in 3 of 11. One ordered boundary or interface at 0 K isn't a real one, which is more disordered and has many routes. ", "lab_check": "This sort missed its lab check, of activation energies along wires' interfaces. Differences between liners or caps were off by 0.39 eV, or 128% of their measured size. Real liners and caps are often amorphous, and ours are crystals.", "clean_interface": {"method": "r²SCAN+rVV10", "surface_cells_of_wire_and_partner": [3, 7], "angle_between_their_shortest_lattice_vectors_deg": 10.9, "wire_strain_percent": 0, "partner_principal_strains_percent": [0.1, 0.1], "wire_thickness_A": 13.9, "partner_thickness_A": 6.7, "wire_atoms_in_a_full_layer": 27, "wire_atoms_added_at_the_interface": 0, "wires_outer_layers": [{"atoms": 27, "spacing_from_the_partners_first_layer_A": 4.1}], "pairs_across_the_interface": {"Co-C": {"shortest_A": 4.15}, "Si-C": {"shortest_A": 3.4}}, "a_layer_of_the_wire": "It has 3 planes, over which its values are means. The outermost plane is 3.41 Å from the partner's first layer.", "work_of_separation_J_m2": 0.4, "work_of_parting_one_layer_within_the_wire_J_m2": 3.67, "found_by": "learned potentials' searches over translations and the number of the wire's formula units, with the lowest forms relaxed in r²SCAN+rVV10. The orientation and termination were chosen, and the interface was kept sharp."}, "doubts": ["Some of these results are doubtful; see the notes after them."], "in_the_perfect_crystal": [{"defect": "the Co vacancy", "searched": {"PET-OMAT": {"starts": 76, "forms": 32, "paths": 144}, "r²SCAN+rVV10": {"forms": 7, "paths": 2, "further_tops_looked_at": 4}}, "forms": [{"form": "A", "emptiest_Co_site_before_it_was_emptied": {"neighbours_A": {"Si": [2.3, 2.3, 2.3, 2.3, 2.3, 2.3, 2.3, 2.3]}, "next_atom_beyond_those_A": 3.75, "Voronoi_volume_A3": 10.5}, "nearest_atom_to_that_site_now_A": 2.26, "over_the_lowest_form_eV": {"r²SCAN+rVV10": 0.0}}, {"form": "B", "emptiest_Co_site_before_it_was_emptied": {"neighbours_A": {"Si": [2.3, 2.3, 2.3, 2.3, 2.3, 2.3, 2.3, 2.3]}, "next_atom_beyond_those_A": 3.75, "Voronoi_volume_A3": 10.5}, "nearest_atom_to_that_site_now_A": 2.26, "host_atoms_well_off_their_sites": 1, "over_the_lowest_form_eV": {"r²SCAN+rVV10": 1.39}}, {"form": "C", "antisites": ["Si on Co, 4.4 Å from the empty site"], "element_of_the_empty_site": "Si", "emptiest_Si_site_before_it_was_emptied": {"neighbours_A": {"Co": [2.3, 2.3, 2.3, 2.3], "Si": [2.65, 2.65, 2.65, 2.65, 2.65, 2.65]}, "next_atom_beyond_those_A": 3.75, "Voronoi_volume_A3": 13.4}, "nearest_atom_to_that_site_now_A": 2.14, "over_the_lowest_form_eV": {"r²SCAN+rVV10": 2.24}}, {"form": "D", "antisites": ["Co on Si, 2.3 Å from the empty site", "Si on Co, 3.8 Å from the empty site"], "element_of_the_empty_site": "Co", "emptiest_Co_site_before_it_was_emptied": {"neighbours_A": {"Si": [2.3, 2.3, 2.3, 2.3, 2.3, 2.3, 2.3, 2.3]}, "next_atom_beyond_those_A": 3.75, "Voronoi_volume_A3": 10.5}, "nearest_atom_to_that_site_now_A": 1.94, "over_the_lowest_form_eV": {"r²SCAN+rVV10": 2.45}}, {"form": "E", "antisites": ["Co on Si, 4.4 Å from the empty site", "Si on Co, 3.8 Å from the empty site"], "element_of_the_empty_site": "Co", "emptiest_Co_site_before_it_was_emptied": {"neighbours_A": {"Si": [2.3, 2.3, 2.3, 2.3, 2.3, 2.3, 2.3, 2.3]}, "next_atom_beyond_those_A": 3.75, "Voronoi_volume_A3": 10.5}, "nearest_atom_to_that_site_now_A": 2.1, "over_the_lowest_form_eV": {"r²SCAN+rVV10": 2.84}}, {"form": "F", "antisites": ["Co on Si, 2.3 Å from the empty site", "Si on Co, 3.8 Å from the empty site"], "element_of_the_empty_site": "Co", "emptiest_Co_site_before_it_was_emptied": {"neighbours_A": {"Si": [2.3, 2.3, 2.3, 2.3, 2.3, 2.3, 2.3, 2.3]}, "next_atom_beyond_those_A": 3.75, "Voronoi_volume_A3": 10.5}, "nearest_atom_to_that_site_now_A": 1.92, "over_the_lowest_form_eV": {"r²SCAN+rVV10": 3.01}}, {"form": "G", "antisites": ["Co on Si, 4.4 Å from the empty site", "Si on Co, 3.8 Å from the empty site"], "element_of_the_empty_site": "Co", "emptiest_Co_site_before_it_was_emptied": {"neighbours_A": {"Si": [2.3, 2.3, 2.3, 2.3, 2.3, 2.3, 2.3, 2.3]}, "next_atom_beyond_those_A": 3.75, "Voronoi_volume_A3": 10.5}, "nearest_atom_to_that_site_now_A": 2.09, "over_the_lowest_form_eV": {"r²SCAN+rVV10": 3.22}}], "main_hops": [{"hop": 1, "between_forms": ["B", "A"], "atoms_that_move_A": [["Co", 2.55]], "Co_at_the_top": {"neighbours_A": {"Si": [2.13, 2.13, 2.16, 2.16]}, "next_atom_beyond_those_A": 2.73, "Voronoi_volume_A3": 13.2, "Bader_charge_e": -0.88}, "top_over_its_two_ends_eV": {"r²SCAN+rVV10": [1.27, 2.66]}, "top_over_the_lowest_form_eV": {"r²SCAN+rVV10": 2.66}}], "lowest_route_in_any_direction": {"hops_in_a_repeat": 2, "repeat_A": 3.75, "highest_hop": 1, "migration_barrier_eV": {"r²SCAN+rVV10": 2.66, "rev-vdW-DF2": 2.4, "RPBE+D4": 2.8}}}], "at_the_interface": [{"defect": "the Co vacancy", "searched": {"PET-OMAT": {"starts": 196, "forms": 163, "paths": 532}, "r²SCAN+rVV10": {"forms": 11, "paths": 5, "further_tops_looked_at": 7}}, "forms": [{"form": "A", "emptiest_Co_site_before_it_was_emptied": {"height_A": -2.36, "neighbours_A": {"Si": [2.26, 2.26, 2.27, 2.28, 2.3, 2.3, 2.3]}, "next_atom_beyond_those_A": 3.75, "Voronoi_volume_A3": 12.6}, "nearest_atom_to_that_site_now_A": 2.24, "over_the_lowest_form_eV": {"r²SCAN+rVV10": 0.0}}, {"form": "B", "antisites": ["Si on Co, 2.3 Å from the empty site"], "element_of_the_empty_site": "Si", "emptiest_Si_site_before_it_was_emptied": {"height_A": -1.71, "neighbours_A": {"Co": [2.26, 2.26, 2.26], "Si": [2.59, 2.59, 2.59]}, "next_atom_beyond_those_A": 3.42, "Voronoi_volume_A3": 19.4}, "nearest_atom_to_that_site_now_A": 1.96, "over_the_lowest_form_eV": {"r²SCAN+rVV10": 0.31}}, {"form": "C", "antisites": ["Si on Co, 2.3 Å from the empty site"], "element_of_the_empty_site": "Si", "emptiest_Si_site_before_it_was_emptied": {"height_A": -1.7, "neighbours_A": {"Co": [2.27, 2.27, 2.27], "Si": [2.59, 2.59, 2.59]}, "next_atom_beyond_those_A": 3.4, "Voronoi_volume_A3": 19.3}, "nearest_atom_to_that_site_now_A": 1.93, "over_the_lowest_form_eV": {"r²SCAN+rVV10": 0.34}}, {"form": "D", "antisites": ["Si on Co, 4.4 Å from the empty site"], "element_of_the_empty_site": "Si", "emptiest_Si_site_before_it_was_emptied": {"height_A": -1.71, "neighbours_A": {"Co": [2.26, 2.26, 2.26], "Si": [2.59, 2.59, 2.59]}, "next_atom_beyond_those_A": 3.42, "Voronoi_volume_A3": 19.4}, "nearest_atom_to_that_site_now_A": 2.21, "over_the_lowest_form_eV": {"r²SCAN+rVV10": 0.61}}, {"form": "E", "antisites": ["Si on Co, 3.8 Å from the empty site"], "atoms_between_sites": ["Co"], "element_of_the_empty_site": "Co", "emptiest_Co_site_before_it_was_emptied": {"height_A": -2.36, "neighbours_A": {"Si": [2.26, 2.26, 2.27, 2.28, 2.3, 2.3, 2.3]}, "next_atom_beyond_those_A": 3.75, "Voronoi_volume_A3": 12.6}, "nearest_atom_to_that_site_now_A": 2.2, "host_atoms_well_off_their_sites": 1, "over_the_lowest_form_eV": {"r²SCAN+rVV10": 0.66}}, {"form": "F", "antisites": ["Si on Co, 3.8 Å from the empty site"], "atoms_between_sites": ["Co"], "element_of_the_empty_site": "Co", "emptiest_Co_site_before_it_was_emptied": {"height_A": -2.36, "neighbours_A": {"Si": [2.26, 2.26, 2.27, 2.28, 2.3, 2.3, 2.3]}, "next_atom_beyond_those_A": 3.75, "Voronoi_volume_A3": 12.6}, "nearest_atom_to_that_site_now_A": 2.19, "host_atoms_well_off_their_sites": 1, "over_the_lowest_form_eV": {"r²SCAN+rVV10": 0.67}}, {"form": "G", "antisites": ["Co on Si, 2.6 Å from the empty site", "Si on Co, 2.3 Å from the empty site", "Si on Co, 2.3 Å from the empty site"], "element_of_the_empty_site": "Si", "emptiest_Si_site_before_it_was_emptied": {"height_A": -1.71, "neighbours_A": {"Co": [2.26, 2.26, 2.26], "Si": [2.59, 2.59, 2.59]}, "next_atom_beyond_those_A": 3.42, "Voronoi_volume_A3": 19.4}, "nearest_atom_to_that_site_now_A": 1.86, "over_the_lowest_form_eV": {"r²SCAN+rVV10": 1.39}}, {"form": "H", "antisites": ["Co on Si, 2.6 Å from the empty site", "Si on Co, 2.3 Å from the empty site", "Si on Co, 2.3 Å from the empty site"], "element_of_the_empty_site": "Si", "emptiest_Si_site_before_it_was_emptied": {"height_A": -1.7, "neighbours_A": {"Co": [2.27, 2.27, 2.27], "Si": [2.59, 2.59, 2.59]}, "next_atom_beyond_those_A": 3.4, "Voronoi_volume_A3": 19.3}, "nearest_atom_to_that_site_now_A": 1.86, "over_the_lowest_form_eV": {"r²SCAN+rVV10": 1.42}}, {"form": "I", "antisites": ["Co on Si, 2.3 Å from the empty site", "Si on Co, 3.8 Å from the empty site"], "element_of_the_empty_site": "Co", "emptiest_Co_site_before_it_was_emptied": {"height_A": -2.36, "neighbours_A": {"Si": [2.26, 2.26, 2.27, 2.28, 2.3, 2.3, 2.3]}, "next_atom_beyond_those_A": 3.75, "Voronoi_volume_A3": 12.6}, "nearest_atom_to_that_site_now_A": 1.94, "over_the_lowest_form_eV": {"r²SCAN+rVV10": 1.56}}], "main_hops": [{"hop": 1, "between_forms": ["G", "A"], "atoms_that_move_A": [["Si", 2.23], ["Co", 2.22], ["Si", 1.8]], "Si_at_the_top": {"height_A": -2.11, "neighbours_A": {"Si": [2.34, 2.36, 2.48, 2.51, 2.52, 2.57], "Co": [2.45]}, "next_atom_beyond_those_A": 3.56, "Voronoi_volume_A3": 15.9, "Bader_charge_e": -0.32, "moment_muB": 0.0}, "top_over_its_two_ends_eV": {"r²SCAN+rVV10": [0.39, 1.79]}, "top_over_the_lowest_form_eV": {"r²SCAN+rVV10": 1.79}}, {"hop": 2, "between_forms": ["A", "I"], "atoms_that_move_A": [["Si", 2.37], ["Co", 2.16]], "Si_at_the_top": {"height_A": -2.11, "neighbours_A": {"Si": [2.34, 2.37, 2.49, 2.52, 2.52, 2.57], "Co": [2.46]}, "next_atom_beyond_those_A": 3.55, "Voronoi_volume_A3": 15.9, "Bader_charge_e": -0.32, "moment_muB": 0.0}, "top_over_its_two_ends_eV": {"r²SCAN+rVV10": [1.79, 0.23]}, "top_over_the_lowest_form_eV": {"r²SCAN+rVV10": 1.79}}, {"hop": 3, "between_forms": ["H", "A"], "atoms_that_move_A": [["Co", 2.24], ["Si", 2.24], ["Si", 1.79]], "Co_at_the_top": {"height_A": -2.84, "neighbours_A": {"Si": [2.23, 2.24, 2.32, 2.45], "Co": [2.6, 2.69]}, "next_atom_beyond_those_A": 3.04, "Voronoi_volume_A3": 15.3, "Bader_charge_e": -0.21, "moment_muB": 1.21}, "top_over_its_two_ends_eV": {"r²SCAN+rVV10": [0.38, 1.79]}, "top_over_the_lowest_form_eV": {"r²SCAN+rVV10": 1.79}}, {"hop": 4, "between_forms": ["A", "G"], "atoms_that_move_A": [["Co", 2.22], ["Si", 2.21], ["Si", 1.83]], "Co_at_the_top": {"height_A": -2.84, "neighbours_A": {"Si": [2.23, 2.24, 2.32, 2.46], "Co": [2.6, 2.68]}, "next_atom_beyond_those_A": 3.05, "Voronoi_volume_A3": 15.3, "Bader_charge_e": -0.2, "moment_muB": 1.23}, "top_over_its_two_ends_eV": {"r²SCAN+rVV10": [1.8, 0.41]}, "top_over_the_lowest_form_eV": {"r²SCAN+rVV10": 1.8}}], "lowest_route_along_[-101]": {"hops_in_a_repeat": 5, "repeat_A": {"[-101]": 5.63, "[1-21]": 3.25}, "highest_hop": 4, "migration_barrier_eV": {"r²SCAN+rVV10": 1.8, "rev-vdW-DF2": 1.65, "RPBE+D4": 1.67}}, "lowest_route_along_[1-21]": {"hops_in_a_repeat": 5, "repeat_A": {"[-101]": 5.63, "[1-21]": 3.25}, "highest_hop": 4, "migration_barrier_eV": {"r²SCAN+rVV10": 1.8, "rev-vdW-DF2": 1.65, "RPBE+D4": 1.67}}}], "result": {"in the perfect crystal": {"migration_barrier_eV": {"r²SCAN+rVV10": 2.66, "rev-vdW-DF2": 2.4, "RPBE+D4": 2.8}}, "along [-101]": {"migration_barrier_eV": {"r²SCAN+rVV10": 1.8, "rev-vdW-DF2": 1.65, "RPBE+D4": 1.67}}, "along [1-21]": {"migration_barrier_eV": {"r²SCAN+rVV10": 1.8, "rev-vdW-DF2": 1.65, "RPBE+D4": 1.67}}, "segregation_energy_eV_negative_if_bound": {"r²SCAN+rVV10": -0.38, "rev-vdW-DF2": -0.27, "RPBE+D4": -0.35}, "easiest_top_over_the_lowest_state_in_the_perfect_crystal_eV": {"r²SCAN+rVV10": 1.42, "rev-vdW-DF2": 1.38, "RPBE+D4": 1.32}, "easiest_direction_less_the_perfect_crystal_eV": {"r²SCAN+rVV10": -0.86, "rev-vdW-DF2": -0.75, "RPBE+D4": -1.13}, "agreement": "The methods agree on the sign. In r²SCAN+rVV10, rev-vdW-DF2 and RPBE+D4 the migration barrier is lower along the interface. They span 0.38 eV, or 34% of the largest.", "with_the_segregation_energy_counted": {"about": "That difference plus the segregation energy is the change in the activation energy of the flux that this defect carries, while it's dilute and in equilibrium with the perfect crystal. A strongly bound one soon fills its sites, and then gains less. Another defect may carry more.", "easiest_direction_less_the_perfect_crystal_eV": {"r²SCAN+rVV10": -1.24, "rev-vdW-DF2": -1.02, "RPBE+D4": -1.48}, "agreement": "The methods agree on the sign. In r²SCAN+rVV10, rev-vdW-DF2 and RPBE+D4 that flux has a lower activation energy along the interface. They span 0.46 eV, or 31% of the largest."}, "log10_rates": {"about": "The common logarithm of (kT/h) exp(−E/kT), per second, with that migration barrier as E. The prefactor is assumed, and entropies and correlation are left out, so it may be off by a few powers of ten. It's for a defect that is already there.", "at_100_C": {"easiest direction": {"r²SCAN+rVV10": -11.4, "rev-vdW-DF2": -9.4, "RPBE+D4": -9.7, "spread": 2.0}, "perfect crystal": {"r²SCAN+rVV10": -23.0, "rev-vdW-DF2": -19.5, "RPBE+D4": -24.9, "spread": 5.4}}, "at_400_C": {"easiest direction": {"r²SCAN+rVV10": -0.3, "rev-vdW-DF2": 0.8, "RPBE+D4": 0.6, "spread": 1.1}, "perfect crystal": {"r²SCAN+rVV10": -6.8, "rev-vdW-DF2": -4.8, "RPBE+D4": -7.8, "spread": 3.0}}}}, "structures": {"of": "the Co vacancy, at the interface, relaxed in r²SCAN+rVV10", "cell_A": [[5.6295, 9.7506, 0.0], [-11.259, 0.0, 0.0], [0.0, 0.0, 20.6422]], "interface_at_z_A": 10.32, "symbols": "Si Si Si Si Si Si C C C C C C C C C C C C C C Si Si Si Si Si Si C C C C C C C C C C C C C C Si Si Si Si Si Si C C C C C C C C C C C C C C Co Co Co Co Co Co Co Co Co Si Si Si Si Si Si Si Si Si Si Si Si Si Si Si Si Si Si C C C C C C C C C C C C C C Si Si Si Si Si Si Si Si Si Si Si Si Si Si Si Si Si Si C C C C C C C C C C C C C C Si Si Si Si Si Si Si Si Si Si Si Si Si Si Si Si Si Si C C C C C C C C C C C C C C Co Co Co Co Co Co Co Co Co Co Co Co Co Co Co Co Co Co Co Co Co Co Co Co Co Co", "lowest_form_A": [[-3.5, 3.55, 18.77], [-5.38, 6.8, 18.77], [-1.63, 6.8, 18.77], [-5.38, 4.63, 20.19], [-1.63, 4.63, 20.19], [-3.5, 7.88, 20.19], [-1.63, 4.63, 15.36], [-1.89, 3.24, 15.36], [-4.04, 5.1, 15.36], [-4.31, 3.7, 15.36], [-3.24, 2.78, 15.37], [-3.5, 7.88, 15.37], [-0.82, 2.31, 15.36], [-1.09, 0.92, 15.36], [-0.02, 6.49, 15.36], [-0.29, 5.1, 15.36], [-4.84, 7.42, 15.37], [-5.11, 6.02, 15.36], [-2.43, 6.95, 15.37], [-2.7, 5.56, 15.36], [2.12, 0.3, 18.77], [0.25, 3.55, 18.77], [4.0, 3.55, 18.77], [0.25, 1.38, 20.19], [4.0, 1.38, 20.19], [2.13, 4.63, 20.19], [4.0, 1.38, 15.36], [3.74, -0.01, 15.36], [1.59, 1.85, 15.36], [1.32, 0.45, 15.36], [2.39, -0.48, 15.37], [2.13, 4.63, 15.37], [4.81, -0.94, 15.36], [4.54, -2.33, 15.36], [5.61, 3.24, 15.36], [5.34, 1.85, 15.36], [0.79, 4.17, 15.37], [0.52, 2.78, 15.36], [3.2, 3.7, 15.37], [2.93, 2.31, 15.36], [2.12, 6.8, 18.77], [0.25, 10.05, 18.77], [4.0, 10.05, 18.77], [0.25, 7.88, 20.19], [4.0, 7.88, 20.19], [2.13, 11.13, 20.19], [4.0, 7.88, 15.36], [3.74, 6.49, 15.36], [1.59, 8.35, 15.36], [1.32, 6.95, 15.36], [2.39, 6.02, 15.37], [2.13, 11.13, 15.37], [4.81, 5.56, 15.36], [4.54, 4.17, 15.36], [5.61, 9.74, 15.36], [5.34, 8.35, 15.36], [0.79, 10.67, 15.37], [0.52, 9.28, 15.36], [3.2, 10.2, 15.37], [2.93, 8.81, 15.36], [-5.38, 8.97, 19.42], [-1.63, 2.47, 19.42], [-3.5, 5.71, 19.42], [0.25, 5.72, 19.42], [4.0, -0.78, 19.42], [2.13, 2.46, 19.42], [0.25, 12.22, 19.42], [4.0, 5.72, 19.42], [2.13, 8.96, 19.42], [-1.62, 2.46, 1.07], [-3.51, 5.72, 1.07], [-5.38, 8.96, 1.06], [-3.5, 3.55, 2.57], [-5.38, 6.8, 2.6], [-1.63, 6.8, 2.57], [-5.39, 4.64, 4.16], [-1.64, 4.62, 4.14], [-3.51, 7.87, 4.13], [-1.64, 2.46, 5.64], [-3.51, 5.7, 5.64], [-5.39, 8.96, 5.68], [-3.5, 3.54, 7.17], [-5.39, 6.83, 7.2], [-1.63, 6.78, 7.17], [-5.39, 4.57, 8.56], [-1.65, 4.61, 8.58], [-3.42, 7.82, 8.59], [-1.62, 4.63, 11.98], [-2.97, 4.17, 11.98], [-4.04, 5.1, 11.98], [-5.38, 4.63, 11.98], [-3.23, 2.78, 11.98], [-4.57, 8.81, 11.98], [-0.82, 2.31, 11.99], [-2.16, 1.85, 11.98], [-0.02, 6.49, 11.98], [-1.36, 6.03, 11.98], [-4.84, 7.42, 11.98], [-0.55, 3.7, 11.98], [-2.43, 6.96, 11.98], [-3.77, 6.49, 11.98], [4.0, -0.79, 1.07], [2.12, 2.46, 1.07], [0.25, 5.72, 1.06], [2.12, 0.3, 2.6], [0.25, 3.55, 2.57], [4.0, 3.55, 2.57], [0.24, 1.38, 4.13], [3.97, 1.36, 4.16], [2.11, 4.62, 4.14], [4.0, -0.8, 5.64], [2.12, 2.46, 5.64], [0.24, 5.7, 5.63], [2.08, 0.27, 7.2], [0.24, 3.55, 7.17], [3.98, 3.54, 7.17], [0.24, 1.48, 8.59], [4.03, 1.39, 8.57], [2.12, 4.61, 8.57], [4.0, 1.38, 11.97], [2.66, 0.92, 11.98], [1.59, 1.85, 11.99], [0.25, 1.38, 11.98], [2.4, -0.47, 11.98], [1.05, 5.56, 11.98], [4.81, -0.94, 11.98], [3.47, -1.4, 11.98], [5.61, 3.24, 11.98], [4.27, 2.78, 11.98], [0.79, 4.17, 11.98], [5.08, 0.45, 11.98], [3.2, 3.7, 11.98], [1.86, 3.24, 11.98], [4.0, 5.72, 1.07], [2.13, 8.96, 1.07], [0.25, 12.22, 1.07], [2.13, 6.8, 2.57], [0.25, 10.05, 2.57], [4.0, 10.05, 2.6], [0.24, 7.87, 4.14], [3.99, 7.87, 4.13], [2.13, 11.11, 4.15], [3.99, 5.7, 5.64], [2.11, 8.96, 5.64], [0.24, 12.21, 5.63], [2.1, 6.78, 7.17], [0.24, 10.02, 7.17], [4.03, 10.02, 7.2], [0.24, 7.88, 8.57], [3.89, 7.81, 8.59], [2.07, 11.14, 8.56], [4.0, 7.88, 11.98], [2.66, 7.42, 11.98], [1.59, 8.35, 11.98], [0.25, 7.88, 11.98], [2.4, 6.03, 11.98], [1.06, 12.06, 11.98], [4.81, 5.56, 11.98], [3.47, 5.1, 11.98], [5.61, 9.74, 11.98], [4.27, 9.28, 11.98], [0.79, 10.67, 11.98], [5.08, 6.95, 11.98], [3.2, 10.2, 11.98], [1.86, 9.74, 11.98], [-3.51, 7.88, 1.84], [-5.38, 4.64, 1.85], [-1.63, 4.63, 1.84], [-1.64, 6.79, 4.88], [-3.51, 3.54, 4.87], [-5.39, 6.82, 4.92], [-1.64, 2.42, 7.94], [-3.55, 5.72, 7.94], [2.13, 4.63, 1.84], [0.25, 1.38, 1.85], [4.0, 1.38, 1.85], [3.99, 3.54, 4.87], [2.09, 0.28, 4.92], [0.24, 3.54, 4.88], [0.24, 5.7, 7.91], [3.96, -0.78, 7.93], [2.12, 2.42, 7.94], [2.13, 11.13, 1.85], [0.25, 7.88, 1.84], [4.0, 7.88, 1.85], [4.02, 10.02, 4.92], [2.11, 6.79, 4.88], [0.24, 10.04, 4.87], [0.24, 12.2, 7.9], [4.02, 5.72, 7.93], [2.14, 8.97, 7.94]], "top_of_the_easiest_route_A": [[-3.5, 3.55, 18.77], [-5.38, 6.8, 18.77], [-1.63, 6.8, 18.77], [-5.38, 4.63, 20.19], [-1.63, 4.63, 20.19], [-3.5, 7.88, 20.19], [-1.63, 4.63, 15.36], [-1.89, 3.24, 15.36], [-4.04, 5.1, 15.36], [-4.31, 3.7, 15.36], [-3.24, 2.78, 15.37], [-3.5, 7.88, 15.37], [-0.82, 2.31, 15.36], [-1.09, 0.92, 15.36], [-0.02, 6.49, 15.36], [-0.29, 5.1, 15.36], [-4.84, 7.42, 15.37], [-5.11, 6.02, 15.36], [-2.43, 6.95, 15.37], [-2.7, 5.56, 15.36], [2.12, 0.3, 18.77], [0.25, 3.55, 18.77], [4.0, 3.55, 18.77], [0.25, 1.38, 20.19], [4.0, 1.38, 20.19], [2.13, 4.63, 20.19], [4.0, 1.38, 15.36], [3.74, -0.01, 15.36], [1.59, 1.85, 15.36], [1.32, 0.45, 15.36], [2.39, -0.48, 15.37], [2.13, 4.63, 15.37], [4.81, -0.94, 15.36], [4.54, -2.33, 15.36], [5.61, 3.24, 15.36], [5.34, 1.85, 15.36], [0.79, 4.17, 15.37], [0.52, 2.78, 15.36], [3.2, 3.7, 15.37], [2.93, 2.31, 15.36], [2.12, 6.8, 18.77], [0.25, 10.05, 18.77], [4.0, 10.05, 18.77], [0.25, 7.88, 20.19], [4.0, 7.88, 20.19], [2.13, 11.13, 20.19], [4.0, 7.88, 15.36], [3.74, 6.49, 15.36], [1.59, 8.35, 15.36], [1.32, 6.95, 15.36], [2.39, 6.02, 15.37], [2.13, 11.13, 15.37], [4.81, 5.56, 15.36], [4.54, 4.17, 15.36], [5.61, 9.74, 15.36], [5.34, 8.35, 15.36], [0.79, 10.67, 15.37], [0.52, 9.28, 15.36], [3.2, 10.2, 15.37], [2.93, 8.81, 15.36], [-5.38, 8.97, 19.42], [-1.63, 2.47, 19.42], [-3.5, 5.71, 19.42], [0.25, 5.72, 19.42], [4.0, -0.78, 19.42], [2.13, 2.46, 19.42], [0.25, 12.22, 19.42], [4.0, 5.72, 19.42], [2.13, 8.96, 19.42], [-1.62, 2.46, 1.07], [-3.51, 5.72, 1.07], [-5.38, 8.97, 1.07], [-3.5, 3.54, 2.57], [-5.38, 6.81, 2.6], [-1.63, 6.8, 2.57], [-5.4, 4.64, 4.15], [-1.62, 4.61, 4.13], [-3.5, 7.89, 4.14], [-1.64, 2.47, 5.65], [-3.5, 5.7, 5.63], [-5.35, 8.98, 5.69], [-3.52, 3.51, 7.17], [-5.38, 6.73, 7.15], [-1.61, 6.77, 7.13], [-5.36, 4.59, 8.56], [-1.68, 4.64, 8.56], [-3.3, 7.71, 8.72], [-1.63, 4.63, 11.99], [-2.97, 4.17, 11.99], [-4.04, 5.1, 12.0], [-5.38, 4.63, 11.99], [-3.24, 2.78, 11.99], [-4.58, 8.81, 12.0], [-0.82, 2.31, 12.0], [-2.16, 1.85, 12.0], [-0.02, 6.49, 12.0], [-1.36, 6.03, 11.99], [-4.84, 7.42, 12.0], [-0.56, 3.7, 11.99], [-2.43, 6.95, 12.0], [-3.77, 6.49, 12.0], [4.0, -0.78, 1.07], [2.13, 2.46, 1.07], [0.25, 5.72, 1.07], [2.13, 0.3, 2.66], [0.25, 3.54, 2.58], [4.0, 3.54, 2.59], [0.26, 1.37, 4.13], [3.99, 1.38, 4.14], [2.11, 4.64, 4.12], [4.0, -0.8, 5.67], [2.12, 2.43, 5.68], [0.24, 5.71, 5.62], [0.42, -0.74, 8.21], [0.26, 3.5, 7.14], [3.97, 3.53, 7.17], [0.22, 1.54, 8.66], [4.0, 1.33, 8.47], [2.13, 4.8, 8.62], [4.0, 1.38, 11.98], [2.66, 0.92, 11.99], [1.59, 1.85, 11.99], [0.25, 1.38, 12.0], [2.39, -0.47, 11.99], [1.05, 5.56, 11.99], [4.81, -0.94, 11.99], [3.47, -1.4, 12.0], [5.61, 3.24, 11.99], [4.27, 2.78, 11.98], [0.78, 4.17, 11.99], [5.08, 0.45, 11.98], [3.2, 3.7, 11.98], [1.86, 3.24, 11.98], [4.0, 5.72, 1.07], [2.13, 8.96, 1.06], [0.25, 12.21, 1.07], [2.13, 6.8, 2.57], [0.25, 10.05, 2.58], [4.01, 10.05, 2.61], [0.24, 7.88, 4.14], [4.0, 7.89, 4.13], [2.14, 11.12, 4.15], [4.0, 5.72, 5.64], [2.12, 8.96, 5.64], [0.24, 12.21, 5.64], [2.11, 6.8, 7.15], [0.26, 10.02, 7.17], [3.94, 10.07, 7.2], [0.22, 7.85, 8.54], [3.92, 7.82, 8.66], [2.06, 11.16, 8.58], [4.0, 7.88, 11.99], [2.66, 7.42, 11.99], [1.59, 8.35, 12.0], [0.25, 7.88, 12.0], [2.39, 6.03, 11.99], [1.05, 12.06, 11.99], [4.81, 5.56, 11.99], [3.47, 5.1, 11.99], [5.61, 9.74, 12.0], [4.27, 9.28, 12.0], [0.79, 10.67, 11.98], [5.08, 6.95, 12.0], [3.2, 10.2, 11.99], [1.86, 9.74, 11.99], [-3.51, 7.9, 1.85], [-5.38, 4.64, 1.85], [-1.62, 4.63, 1.84], [-1.63, 6.78, 4.86], [-3.51, 3.54, 4.87], [-5.38, 6.83, 4.9], [-1.63, 2.46, 7.98], [-3.53, 5.69, 7.93], [2.13, 4.63, 1.84], [0.26, 1.37, 1.85], [4.0, 1.38, 1.85], [3.97, 3.55, 4.91], [2.13, 0.29, 4.98], [0.26, 3.54, 4.89], [0.24, 5.63, 7.92], [3.97, -0.81, 7.91], [2.02, 0.98, 7.48], [2.13, 11.13, 1.85], [0.25, 7.88, 1.84], [4.0, 7.89, 1.84], [4.03, 10.04, 4.94], [2.12, 6.8, 4.88], [0.24, 10.04, 4.88], [0.19, 12.21, 7.93], [4.02, 5.68, 7.95], [2.14, 8.95, 7.94]]}, "notes_on_the_results": {"doubts": ["For the Co vacancy, at the interface: in RPBE+D4, the program warns that its dispersion energy at its highest point along [-101] may not compare with other structures'.", "For the Co vacancy, at the interface: the final single point at its highest point along [-101] may be in another electronic state than the one that was relaxed, or differ by its mesh. Its largest force is 0.56 eV/Å.", "For the Co vacancy, at the interface: in RPBE+D4, the program warns that its dispersion energy at its highest point along [1-21] may not compare with other structures'.", "For the Co vacancy, at the interface: the final single point at its highest point along [1-21] may be in another electronic state than the one that was relaxed, or differ by its mesh. Its largest force is 0.56 eV/Å.", "For the Co vacancy, in the perfect crystal: in RPBE+D4, the program warns that its dispersion energy at its highest point in any direction may not compare with other structures'."]}, "run_times": ["r²SCAN+rVV10 stresses of the perfect crystal, for its lattice, in the DFT code (3 atoms): 8 s on 16 vCPUs (AMD EPYC).", "search for forms and paths on the learned potential PET-OMAT (191 atoms): 3,914 s on 16 vCPUs (AMD EPYC).", "r²SCAN+rVV10 relaxations of forms, paths and saddles in the DFT code, 22 runs (95 to 191 atoms): 42 to 1,312 s each on 8 vCPUs (AMD EPYC, Intel Xeon).", "search for forms and paths on the learned potential PET-OMAT, 10 runs (95 to 191 atoms): 3 to 1,227 s each on 8 vCPUs (AMD EPYC, Intel Xeon).", "r²SCAN+rVV10 single point, with a search for lower electronic states, in the DFT code, 13 runs (191 atoms): 600 to 2,268 s each on 16 vCPUs (AMD EPYC, Intel Xeon).", "rev-vdW-DF2 stresses of the perfect crystal, for its lattice, in the DFT code (3 atoms): 11 s on 16 vCPUs (AMD EPYC).", "rev-vdW-DF2 single point, with a search for lower electronic states, in the DFT code, 3 runs (191 atoms): 323 to 1,048 s each on 16 vCPUs (AMD EPYC, Intel Xeon).", "RPBE+D4 stresses of the perfect crystal, for its lattice, in the DFT code (3 atoms): 8 s on 16 vCPUs (AMD EPYC).", "RPBE+D4 single point, with a search for lower electronic states, in the DFT code, 3 runs (191 atoms): 294 to 913 s each on 16 vCPUs (AMD EPYC, Intel Xeon).", "r²SCAN+rVV10 single point, with a search for lower electronic states, in the DFT code (192 atoms): 38 s on one H100.", "rev-vdW-DF2 single point, with a search for lower electronic states, in the DFT code (192 atoms): 20 s on one H200.", "RPBE+D4 single point, with a search for lower electronic states, in the DFT code (192 atoms): 22 s on one H100.", "r²SCAN+rVV10 single point, with a search for lower electronic states, in the DFT code, 5 runs (95 to 96 atoms): 484 to 742 s each on 8 vCPUs (AMD EPYC, Intel Xeon).", "r²SCAN+rVV10 single point, with a search for lower electronic states, in the DFT code, in which at least one calculation stopped for want of memory, 4 runs (95 atoms): 644 to 668 s each on 8 vCPUs (AMD EPYC).", "r²SCAN+rVV10 single point, with a search for lower electronic states, in the DFT code, 4 runs (95 atoms): 33 to 40 s each on one H200.", "rev-vdW-DF2 single point, with a search for lower electronic states, in the DFT code, 3 runs (95 to 96 atoms): 200 to 282 s each on 8 vCPUs (AMD EPYC).", "RPBE+D4 single point, with a search for lower electronic states, in the DFT code, 3 runs (95 to 96 atoms): 176 to 246 s each on 8 vCPUs (AMD EPYC)."]}